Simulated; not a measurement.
{"reaction": "RhCl(PF3)2 + HI → RhI(PF3)2 + HCl", "what": "Protolysis in the gas: the I of HI takes the place of Cl on Rh, and that leaves with its H.", "about": "One reaction of two uncharged molecules in the gas. The first is a precursor for atomic layer or chemical vapour deposition, a fragment of one or the product of its earlier exchanges, and the other a co-reactant, etchant, by-product or radical that it may meet. Such reactions run where doses overlap, and are only analogues of those on a surface. The reaction was listed by rule, so the same pair may react faster in another way, and its molecules may never have been made. Each is taken as a monomer, though some, such as BH3 and many of Al's, dimerise. Formulas show which atoms are joined, and no multiple bonds.", "method": {"program": "PySCF 2.15.1, in Gaussian basis sets with density fitting. Elements beyond Kr have scalar-relativistic core potentials, and lighter ones no relativity.", "search": "The learned potential OrbMol-v2 searched each molecule's shapes, conformers and spins. It sought the path from random guesses with the bonds half made, and by drawing the free molecules together, and followed each saddle down on both sides. Isomers of one complex are taken to interconvert freely.", "structures": "The lowest few forms of each molecule and the lowest path's saddles were relaxed in ωB97X-D3(BJ), in def2-TZVP with def2-SVP on C and H. So were that path's intermediates, and the reactants' complex and the deepest one where the potential binds them by over 34 kJ/mol, in one whole spin. That functional also gave the harmonic vibrations (by finite differences), the dipoles, the Mayer bond orders and the Hirshfeld charges, whose free atoms are spherical, spin-restricted Hartree–Fock ones.", "energies": "Single points on those structures in def2-TZVPD, with no counterpoise correction. ωB97M-V is the main method, and each molecule has the spin that is lowest in it. Open shells are unrestricted, and so is a singlet saddle, pair's complex or molecule with a partly filled d shell, where ωB97X-D3(BJ) finds that lower. Those states were tested for stability only in that functional, from which the others start. The d⁰ molecules of Cr, Ru and Os were tested too, unless a doubt says otherwise, but are taken as open shells only where all four functionals prefer that by 8 kJ/mol or more, since exact exchange favours it. Other singlet molecules are restricted and untested. r²SCAN has no exact exchange, and usually puts barriers too low. Spin–orbit coupling is left out, but for the levels of free O, OH and halogen atoms, which are from separate first-order PBE0 runs in our DFT code.", "CCSD(T)": "On restricted Hartree–Fock orbitals with a frozen core, in def2-TZVPP, plus MP2's change on going to def2-QZVPP. It isn't extrapolated to a complete basis. Transition metals' outer s and p shells, and the d shells of Ga to Br and In to I, are correlated in these valence bases with no counterpoise correction, which overbinds their saddles and complexes (by up to 26 kJ/mol, or 39%, in a few tests in MP2).", "thermal_terms": "Ideal gases at 1 bar, of rigid rotors with unscaled harmonic vibrations, each in one conformer. The entropy of modes under about 100 cm⁻¹ is damped by Grimme's formula. All the methods share these terms.", "rates": "Transition-state theory from the free reactants over each saddle, with Eckart's tunnelling. That is in series with their meeting, as hard spheres 5 Å across, and with the products' parting, by detailed balance with such a meeting (or for a single product, with its falling apart at kT/h). They're forward rates, in the limit of high pressure, with any complex in a steady state. An error of 10 kJ/mol changes one eightfold at 300 °C. The shared entropies' error can be tenfold too, and isn't in the spread."}, "known_errors": ["Against measurements on small molecules, ωB97M-V missed three of our five marks. Its reaction enthalpies are off by 7 kJ/mol on average (8%) in 27 cases with no transition metal, which passed, and by 20 (24%) in 14 with one, which missed. Its 16 rates of abstraction are off threefold on average, which passed. Its 12 other rates are off twentyfold, and their changes between like cases by 106%, which missed. The worst are its only two of transition metals: Ti(NMe2)4 with NH3 is ten million times too slow, for no known reason, and Fe(CO)4 with H2, which changes spin, 20,000 times too fast. Its 20 activation energies are off by 7 kJ/mol (42%), which missed. In that order CCSD(T), which lacks that Ti case, is off by 6%, 16%, elevenfold, eightfold and 21%. Four more cases have no calculated rate. Nearly all the rates are of silanes and germanes, and none is of Mo, W, Ru, Rh or Ir, nor of an exchange between centres, a silylation, an addition to an oxo or a transfer of O.", "In 47 random cases with a rate, most of them small, a separate search from other random starts gave one over ten times higher in 1 (2%), by 300,000 times, and over ten times lower in 2.", "DFT refines only the potential's lowest saddle for a stage, unless that fails. "], "molecules": {"RhCl(PF3)2": {"spin": "singlet", "reacting_bonds": ["Rh–Cl 2.26 Å, order 0.86"], "charges_e": ["Rh +0.13"], "dipole_D": 2.99, "symmetry_number": 1}, "HI": {"spin": "singlet", "reacting_bonds": ["H–I 1.61 Å, order 0.99"], "dipole_D": 0.51, "symmetry_number": 1}, "RhI(PF3)2": {"spin": "singlet", "reacting_bonds": ["Rh–I 2.54 Å, order 0.95"], "charges_e": ["Rh +0.08"], "dipole_D": 2.36, "symmetry_number": 1}, "HCl": {"spin": "singlet", "reacting_bonds": ["H–Cl 1.28 Å, order 0.99"], "dipole_D": 1.26, "symmetry_number": 1}}, "reaction_enthalpy_at_298_K_kJ_mol": {"ωB97M-V": -32.2, "PW6B95-D3(BJ)": -36.6, "PBE0-D3(BJ)": -36.7, "r²SCAN-D4": -30.4, "CCSD(T)": -38.3, "range": "7.9 kJ/mol, 23% of their mean size", "signs": "agree"}, "of_which_zero_point_kJ_mol": 2.2, "reaction_entropy_at_298_K_J_mol_K": -7.2, "ωB97M-V_reaction_free_energy_at_1_bar_kJ_mol": {"100 °C": -29.4, "200 °C": -28.5, "300 °C": -27.7, "400 °C": -26.8}, "paths": [{"whole_spin": "singlet", "tries": 64, "path": "The lowest found. A lower one may exist.", "stages": [{"no_barrier": "On the potential the free reactants can fall together into the products' complex with no barrier. ωB97X-D3(BJ) single points at 22 places on that approach, from +5 to -134 kJ/mol over those molecules in their lowest spins, show none over 4 kJ/mol, though one between two of them wouldn't show, and that functional and basis tend to bind more than ωB97M-V does."}], "lowest_complexes_found": [{"what": "the products' complex", "enthalpy_over_the_free_reactants_at_298_K_kJ_mol": {"ωB97M-V": -103.6, "PW6B95-D3(BJ)": -103.7, "PBE0-D3(BJ)": -107.7, "r²SCAN-D4": -100.8, "range": "6.9 kJ/mol, 7% of their mean size", "signs": "agree"}, "entropy_at_298_K_J_mol_K": -148.6, "parting": ["Rh–Cl 2.46 Å, order 0.42", "H–I 2.60 Å, order 0.10"], "forming": ["Rh–I 2.61 Å, order 0.76", "H–Cl 1.31 Å, order 0.88"], "charge_on_the_first_reactants_atoms_e": 0.12}, {"what": "the reactants' complex", "enthalpy_over_the_free_reactants_at_298_K_kJ_mol": {"ωB97M-V": -79.6, "PW6B95-D3(BJ)": -78.5, "PBE0-D3(BJ)": -80.5, "r²SCAN-D4": -75.5, "range": "5.0 kJ/mol, 6% of their mean size", "signs": "agree"}, "entropy_at_298_K_J_mol_K": -145.9, "parting": ["Rh–Cl 2.33 Å, order 0.71", "H–I 1.62 Å, order 0.94"], "forming": ["Rh–I 2.65 Å, order 0.53", "H–Cl 2.73 Å, order 0.03"], "charge_on_the_first_reactants_atoms_e": -0.24}]}], "rates": {"no_saddle": "The methods enter only by the reaction's free energy, so their agreement says nothing of the rate's error.", "°C": [100, 200, 300, 400], "log10_rate_constant_cm3_per_molecule_and_s": {"hard spheres": [-9.6, -9.6, -9.5, -9.5]}, "ωB97M-V_log10_chance_per_collision": [0.0, 0.0, 0.0, 0.0], "ωB97M-V_limited_at_300_°C_by": "the reactants' meeting, so this is only a ceiling, and the need to line up can make the real rate far lower"}, "run_times": ["search over shapes, conformers and spins, with the learned potential OrbMol-v2, 4 runs (2 to 10 atoms): 7 to 29 s each on 4 vCPUs (AMD EPYC, Intel Xeon).", "ωB97X-D3(BJ) relaxations and vibrations, and single points in four functionals, in PySCF, 2 runs (10 atoms): 1,483 to 1,721 s each on 16 vCPUs (AMD EPYC).", "ωB97X-D3(BJ) relaxations and vibrations, and single points in four functionals, in PySCF, 2 runs (2 atoms): 8 to 11 s each on 4 vCPUs (AMD EPYC).", "search for a reaction's path, with the learned potential OrbMol-v2 (12 atoms): 140 s on 16 vCPUs (Intel Xeon).", "ωB97X-D3(BJ) single points along a path, in PySCF (12 atoms): 1,994 s on 16 vCPUs (Intel Xeon).", "ωB97X-D3(BJ) relaxation of a complex, its vibrations, and single points in four functionals, in PySCF, 2 runs (12 atoms): 1,562 to 1,680 s each on 16 vCPUs (AMD EPYC).", "CCSD(T) in a triple-zeta basis, and MP2 in that and a quadruple-zeta one, in PySCF, 2 runs (10 atoms): 3,701 to 4,893 s each on 32 vCPUs (AMD EPYC, Intel Xeon).", "CCSD(T) in a triple-zeta basis, and MP2 in that and a quadruple-zeta one, in PySCF, 2 runs (2 atoms): 4 to 5 s each on 4 vCPUs (AMD EPYC)."]}